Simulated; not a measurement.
{"series": "Adsorption of C2H6 on β-Si₃N₄(0001)", "what_changes": "how the surface is ended", "about": "These values are gathered from the members' own records, and the series may have further members that aren't given here. A pair of members is compared in the methods that have both. The methods disagree on it if two put it in opposite orders, each by more than any stated margin, and it's otherwise too close to tell if one is within that margin. Signs are counted likewise. A percentage is null where the mean size is within the margin. Agreement between methods doesn't show that they're right.", "quantities": [{"quantity": "adsorption energy, in eV", "methods_and_checks": ["Plane-wave PAW DFT, with one adsorbate in a periodic slab's cell. A learned potential proposed the poses, r²SCAN+rVV10 relaxed the best, and the other functionals took its lowest structure, which they relaxed again on metals and left as it was elsewhere, so another form may be lower in them. Each value is for the lowest structure found in which the adsorbate stays whole, counted from the clean slab and the free adsorbate, and is negative for binding. A member that reacted in every start, or in effect in its lowest structure, is missing. Reactions weren't searched for and no barrier was calculated, so a member with no remark on a lower product may be only metastable too. Members can also differ in their cell, as each one's coverage shows, and unlike surfaces in their slab's thickness and in how fully they're ended."], "members": [{"member": "bare β-Si₃N₄(0001)", "note": "0.7 per nm²; H partly bonded to the surface's Si at 1.89 Å; counted from a metastable form of the clean slab; the search also met a lower product of a reaction, at -2.04 eV in r²SCAN+rVV10; its class is unchecked against measurements", "r²SCAN+rVV10": -0.57, "rev-vdW-DF2": -0.46, "RPBE-D3": -0.42, "HSE06-D3": -0.61, "ωB97M-V": -0.57}, {"member": "β-Si₃N₄(0001) with 6.0 F and 6.0 NH per nm²", "note": "0.7 per nm²; no bond to the surface; its class is unchecked against measurements", "r²SCAN+rVV10": -0.28, "rev-vdW-DF2": -0.22, "RPBE-D3": -0.27, "HSE06-D3": -0.28, "ωB97M-V": -0.3}, {"member": "β-Si₃N₄(0001) with 6.0 NH₂ and 6.0 NH per nm²", "note": "0.7 per nm²; no bond to the surface; its class is unchecked against measurements", "r²SCAN+rVV10": -0.23, "rev-vdW-DF2": -0.19, "RPBE-D3": -0.25, "HSE06-D3": -0.24, "ωB97M-V": -0.24}, {"member": "β-Si₃N₄(0001) with 6.0 OH and 6.0 NH per nm²", "note": "0.7 per nm²; no bond to the surface; counted from a metastable form of the clean slab; its class is unchecked against measurements", "r²SCAN+rVV10": -0.27, "rev-vdW-DF2": -0.21, "RPBE-D3": -0.25, "HSE06-D3": -0.26, "ωB97M-V": -0.29}], "agreement": {"margin": 0.05, "all methods": {"on_each_member's_sign": {"agree": 4, "disagree": 0}, "on_each_pair's_order": {"agree": 3, "disagree": 0, "too_close_to_tell": 3}}, "rev-vdW-DF2 against r²SCAN+rVV10": {"on_each_member's_sign": {"agree": 4, "disagree": 0}, "on_each_pair's_order": {"agree": 3, "disagree": 0, "too_close_to_tell": 3}, "mean_difference": 0.0675, "mean_absolute_difference_as_percent_of_the_mean_size": 20.0, "mean_absolute_difference_in_changes_between_members_as_percent_of_their_mean_size": 20.4}, "RPBE-D3 against r²SCAN+rVV10": {"on_each_member's_sign": {"agree": 4, "disagree": 0}, "on_each_pair's_order": {"agree": 3, "disagree": 0, "too_close_to_tell": 3}, "mean_difference": 0.04, "mean_absolute_difference_as_percent_of_the_mean_size": 14.8, "mean_absolute_difference_in_changes_between_members_as_percent_of_their_mean_size": 50.5}, "HSE06-D3 against r²SCAN+rVV10": {"on_each_member's_sign": {"agree": 4, "disagree": 0}, "on_each_pair's_order": {"agree": 3, "disagree": 0, "too_close_to_tell": 3}, "mean_difference": -0.01, "mean_absolute_difference_as_percent_of_the_mean_size": 4.4, "mean_absolute_difference_in_changes_between_members_as_percent_of_their_mean_size": 15.5}, "ωB97M-V against r²SCAN+rVV10": {"on_each_member's_sign": {"agree": 4, "disagree": 0}, "on_each_pair's_order": {"agree": 3, "disagree": 0, "too_close_to_tell": 3}, "mean_difference": -0.0125, "mean_absolute_difference_as_percent_of_the_mean_size": 3.7, "mean_absolute_difference_in_changes_between_members_as_percent_of_their_mean_size": 6.8}}}]}